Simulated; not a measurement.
{"material": "R-3m CuGaO₂(01-12) on F-43m TaRuSb(110)", "family": "junctions of semiconductors and insulators", "design": {"substrate": "TaRuSb", "film": "CuGaO2", "fit": 1}, "method": "One abrupt interface between two stoichiometric slabs in vacuum, at 0 K, with the film strained to the substrate. Indices are on the axes of each space group's standard setting. Each crystal was relaxed beforehand in r²SCAN+rVV10 in VASP. The learned potential PET-MAD ranked its faces and endings, and with D3 chose the arrangement, and but for magnetic metals and some other magnets set the film's thinning and inner displacements and each slab's far face, which DFT holds as they are. r²SCAN+rVV10 in our DFT code (PAW, 480 eV, dipole correction) relaxed up to 6 Å on each side of the interface, and the same atoms of each slab alone, for up to three pairs of endings. The values are those of the pair with the highest work of separation less the cost of its two cuts, which is the potential's less what the bare slabs gain in DFT. Band edges are those of the unstrained bulk crystals in HSE06, plus any spin–orbit shift from r²SCAN in VASP, lined up by the atoms' potentials in each slab's middle, and followed to the interface along any field there.", "check_against_measurements": {"summary": "The valence offsets were compared with published measurements on 103 pairs, whatever face was measured, and the conduction offsets on 40, many of them derived from measured gaps. They were 0.91 and 0.93 eV off (root mean square). Half of the valence offsets were within 0.38 eV, but 19 missed by over 1 eV, and the worst by 3.9 eV. Sorted afterwards, those with a face that is said to be made neutral by a partly filled plane, or with a warning of a field, did no better than predicting no change, and those with a gap of over 6 eV were about 1.2 eV off. The work and the dipole are unchecked. About a fifth of the library was added after this comparison: most of its magnets, ordered alloys and semimetals, every crystal of over 24 atoms, and those with Pr, Nd or a noble gas.", "properties": {"valence offset": {"bar": "missed, with a mean error in a change of 0.92 eV, against a bar of 0.35 and 1.76 for predicting no change", "least_change_taken_as_resolved": "0.95 eV"}, "conduction offset": {"bar": "missed, with a mean error in a change of 0.70 eV, against a bar of 0.35 and 1.42 for predicting no change", "least_change_taken_as_resolved": "0.95 eV"}}}, "known_limit": "Our DFT code often warns that a k-mesh, which is shifted off Γ, lacks the crystal's symmetry. For 107 bulk crystals with that warning, the HSE06 gaps were within 0.1 eV of VASP's. Its effect on the slabs is untested.", "warnings": ["Nothing tests how far the two crystals would react in time, or whether this interface could be grown. Other faces, endings or oxygen contents can give very different values."], "caution": "Some of these results are doubtful; see the notes after them.", "substrate": {"formula": "TaRuSb", "space_group": "F-43m", "lattice_lengths_A": [6.141, 6.141, 6.141], "face": "(110)", "cells_in_the_ending": 1, "outer_planes_before_relaxing": "TaRuSb, TaRuSb at 2.2 Å", "on_the_relaxed_bare_face": "each element's outermost atom lies at a depth of 0.0 Å for Sb, 0.4 Å for Ru and 0.4 Å for Ta", "hse06_gap_eV": 1.25, "r2scan_rvv10_gap_without_spin_orbit_coupling_eV": 0.86, "spin_orbit_coupling_included": true, "bare_ionisation_energy_eV": 4.77, "bare_electron_affinity_eV": 3.52}, "film": {"formula": "CuGaO2", "space_group": "R-3m", "lattice_lengths_A": [2.96, 2.96, 17.18], "face": "(01-12)", "cells_in_the_ending": 1, "outer_planes_before_relaxing": "O, CuGa at 0.5 Å, O at 1.1 Å, O at 2.5 Å", "on_the_relaxed_bare_face": "each element's outermost atom lies at a depth of 0.0 Å for O, 0.5 Å for Cu and 0.5 Å for Ga", "note": "The lattice lengths are the unstrained crystal's, and the bare levels the strained film's.", "hse06_gap_eV": 2.44, "r2scan_rvv10_gap_without_spin_orbit_coupling_eV": 1.27, "spin_orbit_coupling_included": true, "bare_ionisation_energy_eV": 5.82, "bare_electron_affinity_eV": 3.38}, "fit": "3 cells of CuGaO₂(01-12) on 2 of TaRuSb(110), with [01-1-1] along [001], in 53.3 Å² and 174 atoms; the film is strained by +2.8% and −2.2% in the plane and −0.4% along its normal", "values": {"valence_offset_eV": -1.29, "conduction_offset_eV": -0.1, "work_of_separation_J_per_m2": 1.84, "shortest_distance_across_A": 2.04, "interface_dipole_eV": -0.24, "alignment": "between types I and II, as the two conduction edges are nearly level"}, "standard_errors": {}, "definitions": {"valence_offset_eV": "The film's valence edge less the substrate's.", "conduction_offset_eV": "The film's conduction edge less the substrate's.", "work_of_separation_J_per_m2": "The energy to part the interface into two relaxed slabs, with the film still strained.", "shortest_distance_across_A": "The shortest distance between an atom of the substrate and one of the film.", "interface_dipole_eV": "How far joining raises the film's levels against the substrate's, from where a common vacuum level puts them."}, "search": ["the learned potential PET-MAD, with D3's dispersion, relaxed 32 placings, and has a work of separation of 1.95 J/m² for this one", "TaRuSb ends, before relaxing and in one cell of its face, in TaRuSb, TaRuSb at 2.2 Å", "CuGaO₂ ends, before relaxing and in one cell of its face, in O, CuGa at 0.5 Å, O at 1.1 Å, O at 2.5 Å"], "other_endings": [], "bonding": "shortest distance across 2.04 Å (O–Ta, the film's atom first); contacts within 1.17 times their covalent radii and 0.7 Å of both atoms' shortest: O–Ta 5.6 per nm² at 2.04–2.18 Å, O–Ru 3.8 per nm² at 2.41–2.43 Å, Ga–Ru 3.8 per nm² at 2.55–2.56 Å, Cu–Sb 5.6 per nm² at 2.71–3.01 Å, Ga–Sb 1.9 per nm² at 3.04 Å", "structure": {"cell_A": [[0.0, 6.141, 0.0], [-8.684, 0.0, 0.0], [0.0, 0.0, 57.6]], "symbols": "Ta Ru Sb Ta Ru Sb Ta Ru Sb Ta Ru Sb Ta Ru Sb Ta Ru Sb Ta Ru Sb Ta Ru Sb Ta Ru Sb Ta Ru Sb Ta Ru Sb Ta Ru Sb Ta Ru Sb Ta Ru Sb Ta Ru Sb Ta Ru Sb Ta Ru Sb Ta Ru Sb Ta Ru Sb Ta Ru Sb Ta Ru Sb Ta Ru Sb O Cu Ga O O Cu Ga O O Cu Ga O O Cu Ga O O Cu Ga O O Cu Ga O O Cu Ga O O Cu Ga O O Cu Ga O O Cu Ga O O Cu Ga O O Cu Ga O O Cu Ga O O Cu Ga O O Cu Ga O O Cu Ga O O Cu Ga O O Cu Ga O O Cu Ga O O Cu Ga O O Cu Ga O O Cu Ga O O Cu Ga O O Cu Ga O O Cu Ga O O Cu Ga O O Cu Ga O", "substrate_atoms": 66, "positions_from_the_learned_potential_A": [[-4.34, 6.14, 6.95], [-2.17, 4.65, 6.95], [-4.34, 2.97, 6.64], [-2.17, 3.09, 8.92], [-4.34, 1.5, 8.99], [-2.17, 0.02, 9.05], [-4.34, 6.13, 11.18], [-2.17, 4.61, 11.17], [-4.34, 3.07, 11.13], [-2.17, 3.07, 13.32], [-4.34, 1.54, 13.32], [-2.17, 0.0, 13.32], [-4.34, 0.0, 15.49], [-2.17, 4.61, 15.49], [-4.34, 3.07, 15.49], [-2.17, 3.07, 17.66], [-4.34, 1.54, 17.66], [-2.17, 0.0, 17.66], [-4.34, 0.0, 19.83], [-2.17, 4.61, 19.83], [-4.34, 3.07, 19.83], [-2.17, 3.07, 22.0], [-4.34, 1.54, 22.0], [-2.17, 0.0, 22.0], [-4.34, 6.14, 24.16], [-2.17, 4.6, 24.15], [-4.35, 3.08, 24.15], [-2.18, 3.06, 26.31], [-4.35, 1.51, 26.28], [-2.17, 0.03, 26.3], [-4.32, 6.0, 28.48], [-2.19, 4.57, 28.34], [-4.34, 2.89, 28.52], [-8.68, 6.14, 6.95], [-6.51, 4.65, 6.95], [-8.68, 2.97, 6.64], [-6.51, 3.09, 8.92], [-0.0, 1.5, 8.99], [-6.51, 0.02, 9.05], [-8.68, 6.13, 11.18], [-6.51, 4.61, 11.17], [-8.68, 3.07, 11.13], [-6.51, 3.07, 13.32], [0.0, 1.54, 13.32], [-6.51, 0.0, 13.32], [-8.68, 0.0, 15.49], [-6.51, 4.61, 15.49], [-8.68, 3.07, 15.49], [-6.51, 3.07, 17.66], [-8.68, 1.54, 17.66], [-6.51, 0.0, 17.66], [-8.68, 0.0, 19.83], [-6.51, 4.61, 19.83], [-8.68, 3.07, 19.83], [-6.51, 3.07, 22.0], [-8.68, 1.54, 22.0], [-6.51, 0.0, 22.0], [-8.68, 6.14, 24.17], [-6.52, 4.6, 24.17], [-8.68, 3.07, 24.17], [-6.5, 3.07, 26.33], [-8.68, 1.51, 26.32], [-6.52, 0.02, 26.33], [-0.03, 6.11, 28.52], [-6.46, 4.62, 28.43], [-8.68, 2.99, 28.53], [-1.35, 3.33, 50.96], [-1.35, 1.52, 50.45], [-2.8, 4.39, 50.42], [-4.24, 5.79, 50.11], [-2.8, 4.19, 48.49], [-2.8, 2.38, 48.03], [-1.35, 5.47, 48.1], [-2.8, 0.57, 47.6], [-1.35, 5.02, 46.15], [-1.35, 3.2, 45.64], [-2.8, 0.13, 45.64], [-4.24, 1.39, 45.12], [-2.8, 5.77, 43.71], [-2.8, 3.96, 43.19], [-1.35, 0.89, 43.19], [-2.8, 2.14, 42.68], [-1.35, 0.38, 41.26], [-1.35, 4.71, 40.75], [-2.8, 1.64, 40.75], [-4.24, 2.9, 40.23], [-2.8, 1.14, 38.82], [-2.8, 5.46, 38.3], [-1.35, 2.39, 38.3], [-2.8, 3.65, 37.79], [-1.35, 1.89, 36.37], [-1.35, 0.08, 35.85], [-2.8, 3.15, 35.85], [-4.25, 4.42, 35.32], [-2.81, 2.7, 33.91], [-2.79, 0.91, 33.34], [-1.38, 3.97, 33.45], [-2.78, 5.23, 32.81], [-1.32, 3.48, 31.54], [-1.23, 1.63, 31.06], [-2.77, 4.64, 30.85], [-4.27, 6.05, 30.48], [-4.25, 3.33, 50.96], [-4.24, 1.52, 50.45], [-5.69, 4.39, 50.42], [-7.14, 5.79, 50.11], [-5.69, 4.19, 48.49], [-5.69, 2.38, 48.03], [-4.25, 5.47, 48.1], [-5.69, 0.57, 47.6], [-4.24, 5.02, 46.15], [-4.25, 3.2, 45.64], [-5.69, 0.13, 45.64], [-7.14, 1.39, 45.12], [-5.69, 5.77, 43.71], [-5.69, 3.96, 43.19], [-4.24, 0.89, 43.19], [-5.69, 2.14, 42.68], [-4.24, 0.38, 41.26], [-4.25, 4.71, 40.75], [-5.69, 1.64, 40.75], [-7.14, 2.9, 40.23], [-5.69, 1.14, 38.82], [-5.69, 5.46, 38.3], [-4.24, 2.39, 38.3], [-5.69, 3.65, 37.79], [-4.24, 1.89, 36.37], [-4.25, 0.08, 35.85], [-5.69, 3.15, 35.85], [-7.13, 4.41, 35.35], [-5.68, 2.7, 33.9], [-5.7, 0.9, 33.32], [-4.24, 4.01, 33.41], [-5.72, 5.22, 32.8], [-4.22, 3.49, 31.53], [-4.26, 1.65, 31.12], [-5.7, 4.57, 30.87], [-7.36, 5.96, 30.22], [-7.14, 3.33, 50.96], [-7.14, 1.52, 50.45], [-8.59, 4.39, 50.42], [-1.35, 5.79, 50.11], [-8.59, 4.19, 48.49], [-8.59, 2.38, 48.03], [-7.14, 5.47, 48.1], [-8.59, 0.57, 47.6], [-7.14, 5.02, 46.15], [-7.14, 3.2, 45.64], [-8.59, 0.13, 45.64], [-1.35, 1.39, 45.12], [-8.59, 5.77, 43.71], [-8.59, 3.96, 43.19], [-7.14, 0.89, 43.19], [-8.59, 2.14, 42.68], [-7.14, 0.38, 41.26], [-7.14, 4.71, 40.75], [-8.59, 1.64, 40.75], [-1.35, 2.9, 40.23], [-8.59, 1.14, 38.82], [-8.59, 5.46, 38.3], [-7.14, 2.39, 38.3], [-8.59, 3.65, 37.79], [-7.14, 1.89, 36.37], [-7.14, 0.08, 35.85], [-8.59, 3.15, 35.85], [-1.36, 4.41, 35.35], [-8.59, 2.72, 33.92], [-8.58, 0.92, 33.42], [-7.11, 3.95, 33.45], [-8.58, 5.24, 32.99], [-7.18, 3.46, 31.53], [-7.28, 1.61, 30.97], [-8.59, 4.76, 31.15], [-1.22, 5.99, 30.37]], "relaxed_positions_A": [[-4.34, 6.14, 6.95], [-2.17, 4.65, 6.95], [-4.34, 2.97, 6.64], [-2.17, 3.09, 8.92], [-4.34, 1.5, 8.99], [-2.17, 0.02, 9.05], [-4.34, 6.13, 11.18], [-2.17, 4.61, 11.17], [-4.34, 3.07, 11.13], [-2.17, 3.07, 13.32], [-4.34, 1.54, 13.32], [-2.17, 0.0, 13.32], [-4.34, 0.0, 15.49], [-2.17, 4.61, 15.49], [-4.34, 3.07, 15.49], [-2.17, 3.07, 17.66], [-4.34, 1.54, 17.66], [-2.17, 0.0, 17.66], [-4.34, 0.0, 19.83], [-2.17, 4.61, 19.83], [-4.34, 3.07, 19.83], [-2.17, 3.07, 22.0], [-4.34, 1.54, 22.0], [-2.17, 0.0, 22.0], [-4.34, 6.14, 24.16], [-2.16, 4.61, 24.17], [-4.34, 3.08, 24.15], [-2.19, 3.1, 26.36], [-4.34, 1.54, 26.28], [-2.18, 0.04, 26.31], [-4.33, 6.05, 28.53], [-2.21, 4.64, 28.42], [-4.33, 2.88, 28.52], [-8.68, 6.14, 6.95], [-6.51, 4.65, 6.95], [-8.68, 2.97, 6.64], [-6.51, 3.09, 8.92], [-0.0, 1.5, 8.99], [-6.51, 0.02, 9.05], [-8.68, 6.13, 11.18], [-6.51, 4.61, 11.17], [-8.68, 3.07, 11.13], [-6.51, 3.07, 13.32], [0.0, 1.54, 13.32], [-6.51, 0.0, 13.32], [-8.68, 0.0, 15.49], [-6.51, 4.61, 15.49], [-8.68, 3.07, 15.49], [-6.51, 3.07, 17.66], [-8.68, 1.54, 17.66], [-6.51, 0.0, 17.66], [-8.68, 0.0, 19.83], [-6.51, 4.61, 19.83], [-8.68, 3.07, 19.83], [-6.51, 3.07, 22.0], [-8.68, 1.54, 22.0], [-6.51, 0.0, 22.0], [-8.68, 6.14, 24.19], [-6.51, 4.61, 24.18], [-8.68, 3.07, 24.19], [-6.48, 3.1, 26.37], [-8.68, 1.51, 26.36], [-6.49, 0.03, 26.32], [0.01, 6.15, 28.54], [-6.44, 4.64, 28.44], [-8.67, 2.97, 28.58], [-1.41, 3.25, 50.96], [-1.4, 1.45, 50.45], [-2.85, 4.32, 50.42], [-4.3, 5.72, 50.11], [-2.85, 4.12, 48.49], [-2.85, 2.31, 48.03], [-1.41, 5.4, 48.1], [-2.85, 0.5, 47.6], [-1.4, 4.95, 46.15], [-1.4, 3.13, 45.64], [-2.85, 0.06, 45.64], [-4.3, 1.32, 45.12], [-2.85, 5.7, 43.71], [-2.85, 3.88, 43.19], [-1.4, 0.81, 43.19], [-2.85, 2.07, 42.68], [-1.4, 0.31, 41.26], [-1.4, 4.64, 40.75], [-2.85, 1.57, 40.75], [-4.3, 2.82, 40.23], [-2.85, 1.06, 38.82], [-2.85, 5.39, 38.3], [-1.4, 2.32, 38.3], [-2.85, 3.58, 37.79], [-1.4, 1.82, 36.37], [-1.4, 0.0, 35.85], [-2.85, 3.07, 35.85], [-4.3, 4.35, 35.35], [-2.86, 2.64, 33.92], [-2.85, 0.85, 33.34], [-1.43, 3.9, 33.45], [-2.83, 5.17, 32.86], [-1.39, 3.41, 31.54], [-1.3, 1.59, 30.88], [-2.85, 4.58, 30.9], [-4.3, 5.97, 30.57], [-4.3, 3.25, 50.96], [-4.3, 1.45, 50.45], [-5.75, 4.32, 50.42], [-7.19, 5.72, 50.11], [-5.75, 4.12, 48.49], [-5.75, 2.31, 48.03], [-4.3, 5.4, 48.1], [-5.75, 0.5, 47.6], [-4.3, 4.95, 46.15], [-4.3, 3.13, 45.64], [-5.75, 0.06, 45.64], [-7.19, 1.32, 45.12], [-5.75, 5.7, 43.71], [-5.75, 3.88, 43.19], [-4.3, 0.81, 43.19], [-5.75, 2.07, 42.68], [-4.3, 0.31, 41.26], [-4.3, 4.64, 40.75], [-5.75, 1.57, 40.75], [-7.19, 2.82, 40.23], [-5.75, 1.06, 38.82], [-5.75, 5.39, 38.3], [-4.3, 2.32, 38.3], [-5.75, 3.58, 37.79], [-4.3, 1.82, 36.37], [-4.3, 0.0, 35.85], [-5.75, 3.07, 35.85], [-7.19, 4.34, 35.37], [-5.74, 2.64, 33.92], [-5.75, 0.85, 33.33], [-4.3, 3.95, 33.43], [-5.78, 5.17, 32.85], [-4.3, 3.43, 31.56], [-4.31, 1.65, 30.93], [-5.75, 4.56, 30.9], [-7.37, 5.9, 30.28], [-7.19, 3.25, 50.96], [-7.19, 1.45, 50.45], [-8.64, 4.32, 50.42], [-1.4, 5.72, 50.11], [-8.64, 4.12, 48.49], [-8.64, 2.31, 48.03], [-7.19, 5.4, 48.1], [-8.64, 0.5, 47.6], [-7.19, 4.95, 46.15], [-7.19, 3.13, 45.64], [-8.64, 0.06, 45.64], [-1.4, 1.32, 45.12], [-8.64, 5.7, 43.71], [-8.64, 3.88, 43.19], [-7.19, 0.81, 43.19], [-8.64, 2.07, 42.68], [-7.19, 0.31, 41.26], [-7.19, 4.64, 40.75], [-8.64, 1.57, 40.75], [-1.4, 2.82, 40.23], [-8.64, 1.06, 38.82], [-8.64, 5.39, 38.3], [-7.19, 2.32, 38.3], [-8.64, 3.58, 37.79], [-7.19, 1.82, 36.37], [-7.19, 0.0, 35.85], [-8.64, 3.07, 35.85], [-1.41, 4.34, 35.37], [-8.64, 2.65, 33.93], [-8.64, 0.85, 33.41], [-7.18, 3.9, 33.45], [-8.64, 5.17, 32.96], [-7.22, 3.41, 31.54], [-7.32, 1.59, 30.89], [-8.65, 4.66, 31.11], [-1.27, 5.89, 30.29]], "largest_force_eV_per_A": 0.045}, "notes_on_the_results": {"warnings": ["Alone, the slab of TaRuSb has states deep in its gap, as a face that isn't fully reconstructed does. Its bare levels, the dipole and the work may therefore be far from a real surface's, and so may the line-up where the crystals hardly bond."]}, "run_times": ["structure search with the learned potential PET-MAD and D3 (174 atoms): 236 s on 16 vCPUs (Intel Xeon).", "r²SCAN+rVV10 potentials and edges of a bulk crystal in our DFT code, 2 runs (3 to 4 atoms): 4 to 5 s each on 16 vCPUs (AMD EPYC).", "HSE06 band edges of a bulk crystal in our DFT code, 2 runs (3 to 4 atoms): 8 to 13 s each on 16 vCPUs (AMD EPYC, Intel Xeon).", "r²SCAN+rVV10 relaxation of a slab in our DFT code, 3 runs (66 to 174 atoms): 102 to 2,755 s each on 16 vCPUs (AMD EPYC).", "r²SCAN+rVV10 single point of a slab in our DFT code, 3 runs (66 to 174 atoms): 83 to 756 s each on 16 vCPUs (AMD EPYC)."]}